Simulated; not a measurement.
{"series": "Adsorption of NH2 on bare TiO₂ and SrTiO₃", "what_changes": "the form and face", "about": "These values are gathered from the members' own records, and the series may have further members that aren't given here. A pair of members is compared in the methods that have both. The methods disagree on it if two put it in opposite orders, each by more than any stated margin, and it's otherwise too close to tell if one is within that margin. Signs are counted likewise. A percentage is null where the mean size is within the margin. Agreement between methods doesn't show that they're right.", "quantities": [{"quantity": "adsorption energy, in eV", "methods_and_checks": ["Plane-wave PAW DFT, with one adsorbate in a periodic slab's cell. A learned potential proposed the poses, r²SCAN+rVV10 relaxed the best, and the other functionals took its lowest structure, which they relaxed again on metals and left as it was elsewhere, so another form may be lower in them. Each value is for the lowest structure found in which the adsorbate stays whole, counted from the clean slab and the free adsorbate, and is negative for binding. A member that reacted in every start, or in effect in its lowest structure, is missing. Reactions weren't searched for and no barrier was calculated, so a member with no remark on a lower product may be only metastable too. Members can also differ in their cell, as each one's coverage shows, and unlike surfaces in their slab's thickness and in how fully they're ended."], "members": [{"member": "bare rutile TiO₂(110)", "note": "0.9 per nm²; N bonded to the surface's Ti at 2.18 Å; its class is unchecked against measurements", "r²SCAN+rVV10": -1.26, "rev-vdW-DF2": -1.17, "RPBE-D3": -1.04, "HSE06-D3": -1.22, "ωB97M-V": -1.23}, {"member": "bare anatase TiO₂(101)", "note": "0.9 per nm²; N bonded to the surface's Ti at 2.23 Å; its class is unchecked against measurements", "r²SCAN+rVV10": -1.12, "rev-vdW-DF2": -1.02, "RPBE-D3": -0.91, "HSE06-D3": -1.05, "ωB97M-V": -1.07}, {"member": "bare anatase TiO₂(001)", "note": "0.8 per nm²; N bonded to the surface's Ti at 2.08 Å, with 1 Ti–O bond of the slab opened; counted from a metastable form of the clean slab; its class is unchecked against measurements", "r²SCAN+rVV10": -1.65, "rev-vdW-DF2": -1.67, "RPBE-D3": -1.56, "HSE06-D3": -1.69, "ωB97M-V": -1.51}, {"member": "bare tetragonal SrTiO₃(001), TiO₂-ended", "note": "0.8 per nm²; N bonded to the surface's Ti at 2.12 Å; its class is unchecked against measurements", "r²SCAN+rVV10": -1.2, "rev-vdW-DF2": -1.23, "RPBE-D3": -1.08, "HSE06-D3": -1.14, "ωB97M-V": -1.08}, {"member": "bare tetragonal SrTiO₃(001), SrO-ended", "note": "0.8 per nm²; N bonded to the surface's Sr at 2.61 Å; its class is unchecked against measurements", "r²SCAN+rVV10": -0.71, "rev-vdW-DF2": -0.83, "RPBE-D3": -0.8, "HSE06-D3": -0.62, "ωB97M-V": -0.5}], "agreement": {"margin": 0.05, "all methods": {"on_each_member's_sign": {"agree": 5, "disagree": 0}, "on_each_pair's_order": {"agree": 8, "disagree": 1, "too_close_to_tell": 1}}, "rev-vdW-DF2 against r²SCAN+rVV10": {"on_each_member's_sign": {"agree": 5, "disagree": 0}, "on_each_pair's_order": {"agree": 9, "disagree": 1}, "mean_difference": 0.004, "mean_absolute_difference_as_percent_of_the_mean_size": 6.1, "mean_absolute_difference_in_changes_between_members_as_percent_of_their_mean_size": 27.7}, "RPBE-D3 against r²SCAN+rVV10": {"on_each_member's_sign": {"agree": 5, "disagree": 0}, "on_each_pair's_order": {"agree": 9, "disagree": 0, "too_close_to_tell": 1}, "mean_difference": 0.11, "mean_absolute_difference_as_percent_of_the_mean_size": 12.3, "mean_absolute_difference_in_changes_between_members_as_percent_of_their_mean_size": 36.6}, "HSE06-D3 against r²SCAN+rVV10": {"on_each_member's_sign": {"agree": 5, "disagree": 0}, "on_each_pair's_order": {"agree": 10, "disagree": 0}, "mean_difference": 0.044, "mean_absolute_difference_as_percent_of_the_mean_size": 5.1, "mean_absolute_difference_in_changes_between_members_as_percent_of_their_mean_size": 14.4}, "ωB97M-V against r²SCAN+rVV10": {"on_each_member's_sign": {"agree": 5, "disagree": 0}, "on_each_pair's_order": {"agree": 9, "disagree": 0, "too_close_to_tell": 1}, "mean_difference": 0.11, "mean_absolute_difference_as_percent_of_the_mean_size": 9.3, "mean_absolute_difference_in_changes_between_members_as_percent_of_their_mean_size": 22.3}}}]}